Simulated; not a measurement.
{"subject": "Segregation of Si to the Σ5 (310)[001] symmetric tilt boundary of W (bcc)", "series": ["Guests at the Σ5 (310)[001] symmetric tilt boundary of W (bcc), in which the guest changes", "Si at the grain boundaries of W (bcc), in which the boundary changes", "Si at the Σ5 (310)[001] symmetric tilt boundary of bcc metals, in which the host changes"], "method": "Plane-wave PAW r²SCAN, at a cutoff of 330 eV, with no spin–orbit coupling, zero-point energy or entropy. The periodic cell has 130 sites and one guest for every 0.79 nm² of the boundary, 9.4 Å from its images. Its size is fixed, and its second boundary, whose atoms are held, is 13.3 Å away. The learned potential PET-MAD proposed forms at the boundary from 56 starts. r²SCAN relaxed 6 of those forms, mostly the likeliest to be lowest. The perfect crystal, in a cell of 128 sites, was searched likewise. The starts had the guest both on sites and in holes, and an atom that it replaces goes to the perfect crystal. A guest beside a vacancy wasn't tried, and a large one may lie lower there. Relaxations ran to 0.015 eV/Å, looser than the program's default, on 5 k-points with a Gaussian smearing of 0.25 eV. Each energy is a single point on 26 k-points, at a smearing of 0.15 eV, with a search for lower electronic states, extrapolated to no smearing. In those the program solves a few k-points and interpolates to the rest, which isn't its default, and the search's trials take a coarser mesh. The other cells' meshes are about as dense. The other methods are such single points on r²SCAN's lowest structures, scaled to their own volume of W: PBEsol (330 eV, lengths × 0.9952) and RPBE (330 eV, lengths × 1.0091). Neighbours are an element's atoms up to 1.25 times as far as its nearest. A segregation energy is a form's energy less that of the guest's lowest form in the perfect crystal, so a negative one means that the boundary binds it. Whether the guest would dissolve or precipitate isn't tested.", "known_errors": "In our tests on 14 cases in metals, twice the area moved the lowest segregation energy by 0.04 eV on average (6% of the mean size, and at most 0.20 eV), and the change in the work of separation by 0.05 eV on average (5% of the mean size, and at most 0.39 eV). Harder searches on other potentials found a form over 0.05 eV lower, in the bulk or at the boundary, in none of 40 random cases, and on the faces in 1 of 40.", "lab_check": "This sort missed its lab check, of segregation energies in metals. Differences between guests' enthalpies in one metal were off by 0.43 eV, or 139% of their measured size. The median of three of our higher-energy boundaries stood for a polycrystal. Ours is the lowest site's energy at 0 K, while a measurement is made hot, and averages over many sites.", "clean_boundary": {"method": "r²SCAN", "crystal": "bcc", "sigma": 5, "disorientation_deg": 36.87, "energy_J_m2": 2.387, "excess_volume_A": 0.31, "work_of_separation_J_m2": 5.77, "roomiest_hole_radius_A": 2.23, "roomiest_hole_radius_in_the_bulk_A": 1.77, "repeat_in_coincidence_cells": 1, "found_by": "A search of 2,115 trials on interatomic potentials, ranked by the learned PET-MAD, varied the grains' slide, the boundary's number of atoms and its repeat, at the crystal's composition. r²SCAN relaxed the lowest candidates, and this is the lowest of those that ended soundly, or the simplest that ties with it."}, "in_the_perfect_crystal": [{"form": "in place of W", "r²SCAN": {"site_without_the_guest": {"neighbours": "14 W at a mean 2.92 Å", "Voronoi_volume_A3": 15.9}, "guest_to_neighbours_A": {"W": [2.75, 2.75, 2.75, 2.75, 2.75, 2.75, 2.75, 2.75, 3.14, 3.14, 3.14, 3.14, 3.14, 3.14]}, "guest_Voronoi_volume_A3": 15.9, "largest_move_of_the_host_A": 0.03, "guest_Bader_charge_e": -0.4}}], "at_the_boundary": [{"form": "interstitial, on the plane", "such_places_per_nm2": 6.3, "r²SCAN": {"nearest_site_of_the_clean_cell_A": 2.07, "guest_to_neighbours_A": {"W": [2.37, 2.37, 2.46, 2.46, 2.51, 2.51, 2.51, 2.51]}, "guest_Voronoi_volume_A3": 12.4, "largest_move_of_the_host_A": 0.33, "guest_Bader_charge_e": -0.67, "segregation_energy_eV": -1.14}}, {"form": "in place of W, 1.2 Å from the plane", "such_places_per_nm2": 12.6, "r²SCAN": {"site_without_the_guest": {"neighbours": "11 W at a mean 2.89 Å", "Voronoi_volume_A3": 16.9}, "guest_to_neighbours_A": {"W": [2.53, 2.57, 2.61, 2.65, 2.7, 2.76, 2.98, 2.98, 2.99, 3.0]}, "guest_Voronoi_volume_A3": 16.1, "largest_move_of_the_host_A": 0.14, "guest_Bader_charge_e": -0.46, "segregation_energy_eV": -1.06}}, {"form": "in place of W, on the plane (the roomiest site)", "such_places_per_nm2": 6.3, "r²SCAN": {"site_without_the_guest": {"neighbours": "14 W at a mean 3.03 Å", "Voronoi_volume_A3": 18.0}, "guest_off_that_site_A": 0.48, "guest_to_neighbours_A": {"W": [2.6, 2.6, 2.65, 2.66, 2.66, 2.81, 2.87, 3.02, 3.13]}, "guest_Voronoi_volume_A3": 17.2, "largest_move_of_the_host_A": 0.19, "guest_Bader_charge_e": -0.43, "segregation_energy_eV": -0.45}}, {"form": "in place of W, 2.1 Å from the plane", "such_places_per_nm2": 12.6, "r²SCAN": {"site_without_the_guest": {"neighbours": "13 W at a mean 2.92 Å", "Voronoi_volume_A3": 16.5}, "guest_to_neighbours_A": {"W": [2.68, 2.68, 2.7, 2.7, 2.72, 2.74, 2.79, 3.06, 3.07, 3.13, 3.14, 3.15, 3.19]}, "guest_Voronoi_volume_A3": 16.2, "largest_move_of_the_host_A": 0.09, "guest_Bader_charge_e": -0.48, "segregation_energy_eV": -0.32}}, {"form": "in place of W, 3.2 Å from the plane (the tightest site)", "such_places_per_nm2": 12.6, "r²SCAN": {"site_without_the_guest": {"neighbours": "13 W at a mean 2.90 Å", "Voronoi_volume_A3": 15.9}, "guest_to_neighbours_A": {"W": [2.7, 2.7, 2.71, 2.72, 2.73, 2.75, 2.76, 2.79, 3.07, 3.1, 3.12, 3.17, 3.2]}, "guest_Voronoi_volume_A3": 15.8, "largest_move_of_the_host_A": 0.05, "guest_Bader_charge_e": -0.41, "segregation_energy_eV": -0.01}}, {"form": "interstitial, 0.8 Å from the plane", "such_places_per_nm2": 12.6, "r²SCAN": {"nearest_site_of_the_clean_cell_A": 1.21, "guest_to_neighbours_A": {"W": [2.32, 2.38, 2.44, 2.54, 2.6, 2.61, 2.61, 2.7]}, "guest_Voronoi_volume_A3": 13.7, "largest_move_of_the_host_A": 1.14, "guest_Bader_charge_e": -0.4, "segregation_energy_eV": 0.46}}], "lowest_form": {"segregation_energy_eV": {"r²SCAN": -1.14, "PBEsol": -0.95, "RPBE": -1.05}, "agreement": "The methods agree on the sign. In r²SCAN, PBEsol and RPBE the boundary binds the guest. They span 0.19 eV, or 17% of the largest."}, "cohesion": {"method": "The cell is parted at the weakest cut that was found for the clean boundary (others may be as weak) by 13 Å of vacuum, with a dipole correction, and relaxed. The change in the work of separation is the guest's energy on the faces less that in its lowest form at the boundary (Rice and Wang's measure), so a positive one strengthens it and a negative one embrittles it. This is ideal brittle parting, with no plasticity, and it matters only as far as the guest gathers there. r²SCAN relaxed 2 of the potential's forms on the faces.", "lab_check": "This sort passed its lab check, of the sign of a guest's effect on cohesion in metals. Most of those measurements are loose, and the size of the change is unchecked.", "with_the_guest_in_its_lowest_form_on_or_just_under_either_face": {"form": "added, 0.8 Å beyond the outermost plane of a face", "r²SCAN": {"guest_to_neighbours_A": {"W": [2.56, 2.56, 2.57, 2.57, 2.77, 3.16]}, "largest_move_of_the_host_A": 0.08, "guest_Bader_charge_e": -0.6, "change_in_work_function_eV": 0.09, "segregation_energy_eV": -2.77}, "change_in_work_of_separation_eV_per_guest": {"r²SCAN": -1.63, "PBEsol": -1.55, "RPBE": -1.5}, "at_this_coverage": {"r²SCAN": {"J_m2": -0.33, "percent_of_the_clean_work": -5.7}}, "agreement": "The methods agree on the sign. In r²SCAN, PBEsol and RPBE it lowers the work of separation of the boundary. They span 0.13 eV, or 8% of the largest."}, "with_the_guest_left_where_that_cut_finds_it": "the same form"}, "structure": {"about": "The lowest form at the boundary, relaxed in r²SCAN, in Å, from the guest outwards. The boundary is normal to z.", "cell": [[7.922, 5.011, 0.0], [-7.922, 5.011, 0.0], [0.0, 0.0, 26.677]], "atoms": "Si 0.00 0.00 0.00; W -1.47 1.21 -1.42; W 1.47 1.22 1.42; W -0.22 -0.90 2.28; W 0.21 -0.91 -2.28; W 1.64 -1.90 0.02; W -1.64 -1.89 -0.02; W 1.84 1.14 -1.26; W -1.84 1.15 1.26; W 0.00 3.08 0.00; W 2.95 -0.90 2.19; W -2.96 -0.90 -2.19; W 0.24 2.15 -3.22; W -0.24 2.15 3.22; W -0.31 -3.89 1.25; W 0.31 -3.89 -1.25; W 3.39 -0.87 -2.16; W -3.39 -0.87 2.16; W 1.35 0.13 4.24; W -1.35 0.13 -4.24; W 1.35 -2.88 3.19; W -1.35 -2.88 -3.19; W 1.83 0.13 -4.21; W -1.83 0.13 4.21; W -1.83 -2.87 3.19; W 1.82 -2.88 -3.19; W 4.46 1.12 1.26; W -4.46 1.12 -1.26; W -1.34 4.14 -2.17; W 1.34 4.14 2.17; W 2.97 2.18 3.25; W -2.97 2.18 -3.25; W 4.74 -1.84 -0.01; W -4.74 -1.84 0.00; W 3.41 2.14 -3.19; W -3.41 2.14 3.19; W 5.04 1.10 -1.25; W -5.04 1.10 1.25; W -0.25 -1.87 5.20; W 0.25 -1.88 -5.20; W 4.51 0.12 4.21; W -4.52 0.12 -4.21; W 1.33 3.15 5.20; W -1.33 3.15 -5.20; W 2.92 -1.87 5.19; W -2.92 -1.87 -5.20; W -0.26 1.14 6.19; W 0.26 1.14 -6.19; W 1.84 3.14 -5.19; W -1.84 3.14 5.19; W -3.41 -1.86 5.20; W 3.41 -1.86 -5.20; W 6.10 -0.88 2.15; W -6.10 -0.89 -2.15; W 5.00 0.13 -4.20; W -5.00 0.13 4.20; W 2.91 1.14 6.20; W -2.91 1.14 -6.20; W 3.43 1.14 -6.19; W -3.43 1.14 6.19; W 1.32 -0.87 7.20; W -1.32 -0.87 -7.20; W 1.32 -3.87 6.19; W -1.32 -3.87 -6.19; W 1.85 -0.86 -7.20; W -1.85 -0.86 7.20; W 0.27 4.15 -7.20; W -0.27 4.15 7.20; W 4.49 -0.87 7.20; W -4.49 -0.87 -7.20; W 1.31 2.14 8.19; W -1.31 2.14 -8.20; W 1.86 2.14 -8.19; W -1.86 2.14 8.19; W -0.27 -2.87 8.19; W 0.27 -2.87 -8.19; W 7.67 0.12 4.20; W -7.67 0.12 -4.20; W 6.08 1.14 6.19; W -6.08 1.14 -6.19; W 5.02 -0.86 -7.20; W -5.02 -0.86 7.20; W 2.90 -2.87 8.19; W -2.90 -2.87 -8.19; W 0.28 0.15 -9.18; W -0.28 0.15 9.18; W 4.48 2.14 8.20; W -4.48 2.14 -8.20; W 2.89 0.15 9.18; W -2.89 0.15 -9.18; W 3.45 0.15 -9.18; W -3.45 0.15 9.18; W 1.29 -1.88 10.19; W -1.30 -1.88 -10.19; W 1.87 -1.88 -10.19; W -1.87 -1.88 10.19; W -0.29 3.13 10.19; W 0.29 3.13 -10.19; W 6.06 0.14 9.18; W -6.06 0.15 -9.18; W -2.88 3.13 -10.19; W 2.88 3.13 10.19; W 4.46 -1.88 10.19; W -4.46 -1.88 -10.19; W 6.62 0.15 -9.18; W -6.62 0.15 9.18; W 1.30 1.15 11.20; W -1.30 1.15 -11.20; W 1.87 1.15 -11.20; W -1.87 1.15 11.20; W 0.29 -3.86 -11.20; W -0.29 -3.86 11.20; W 4.47 1.15 11.20; W -4.47 1.15 -11.20; W -0.37 -0.86 12.11; W 0.37 -0.86 -12.11; W 5.04 1.15 -11.20; W -5.04 1.15 11.20; W 2.80 -0.86 12.11; W -2.80 -0.86 -12.11; W -3.54 -0.86 12.11; W 3.54 -0.86 -12.11; W 1.21 4.15 12.11; W -1.21 4.15 -12.11; W 0.00 2.11 13.34; W -5.96 -0.86 -12.11; W 5.97 -0.86 12.11; W -1.58 -2.90 13.34; W 1.58 -2.90 13.34; W -3.17 2.11 13.34; W 3.17 2.11 13.34"}, "run_times": ["relaxations with the learned potential PET-MAD, which propose the guest's sites, 3 runs (128 to 130 atoms): 77 to 236 s each on 16 vCPUs (AMD EPYC).", "r²SCAN relaxation, 18 runs (128 to 131 atoms): 111 to 1,099 s each on 8 vCPUs (AMD EPYC, AMD EPYC 9755, Intel Xeon).", "r²SCAN single point, with a search for lower electronic states, in the DFT code, 2 runs (128 to 130 atoms): 31 to 36 s each on one H200.", "r²SCAN single point, with a search for lower electronic states, in the DFT code, 7 runs (128 to 131 atoms): 715 to 1,732 s each on 16 vCPUs (AMD EPYC, Intel Xeon).", "PBEsol stresses of the perfect crystal, for its lattice, in the DFT code (1 atoms): 4 s on 16 vCPUs (AMD EPYC).", "PBEsol single point, with a search for lower electronic states, in the DFT code (128 atoms): 212 s on 16 vCPUs (Intel Xeon).", "PBEsol single point, with a search for lower electronic states, in the DFT code, 3 runs (128 to 130 atoms): 14 to 31 s each on one H200.", "RPBE stresses of the perfect crystal, for its lattice, in the DFT code (1 atoms): 5 s on 16 vCPUs (AMD EPYC).", "RPBE single point, with a search for lower electronic states, in the DFT code (128 atoms): 123 s on 16 vCPUs (Intel Xeon).", "RPBE single point, with a search for lower electronic states, in the DFT code, 3 runs (128 to 130 atoms): 12 to 31 s each on one H200.", "r²SCAN single point, with a search for lower electronic states, in the DFT code, 2 runs (130 to 131 atoms): 38 to 56 s each on one H100.", "PBEsol single point, with a search for lower electronic states, in the DFT code, 2 runs (131 atoms): 20 to 35 s each on one H100.", "RPBE single point, with a search for lower electronic states, in the DFT code, 2 runs (131 atoms): 21 to 28 s each on one H100."]}